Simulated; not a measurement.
{"formula": "FrCuScF6", "space_group": "Imma", "property": "effective masses", "method": {"name": "r²SCAN without spin–orbit coupling or phonons, as the bare bands' conductivity masses, averaged over each edge's carriers at 300 K", "program": "The DFT code and BoltzTraP2 26.3.1"}, "notes": ["A carrier's mass is the harmonic mean over directions.", "The distance to the next band is the least at one k-point, among the states within 0.1 eV of the edge.", "The moments are held in their order, which a real crystal may have lost at 300 K. Another order, even of nearly the same energy, can halve or double a heavy mass.", "Values are capped at 50 mₑ. A heavier mass is only rough, and the interpolation's noise can make it far too light.", "Coordinates of k are in the reciprocal axes of the conventional cell.", "The remaining notes are on the crystal's structure and ground state.", "Nearly all the compounds of Fr from which the hull is built are copies of like elements' compounds, so a missing competing phase is likelier than usual.", "r²SCAN can choose the wrong magnetic order, or give one to a crystal that really has none."], "caution": "Some of these results are doubtful; see the notes after them.", "structure": {"cell": {"a": 7.195, "b": 7.713, "c": 10.841}, "sites": [["Fr", "4e", 0, 0.25, 0.6073], ["Cu", "4c", 0.25, 0.25, 0.25], ["Sc", "4a", 0, 0, 0], ["F", "4e", 0, 0.25, 0.3025], ["F", "4e", 0, 0.25, 0.9349], ["F", "16j", 0.2009, 0.0567, 0.1204]], "relaxed_in": "r²SCAN", "starting_structure": "a guess, made by putting other elements into another crystal's structure, with its cell estimated from like compounds, by learned potentials and a fit to DFT's volumes"}, "values": {"electron_mass_mₑ": 18, "electron_masses_by_direction_mₑ": {"along a": 8.9, "along c": 30, "along b": "over 50"}, "electron_density_of_states_mass_mₑ": 11, "effective_density_of_conduction_states_at_300_K_per_cm3": 9.5e+20, "conduction_bottom_at": "zone-boundary point k = (0.5, 0, 0.5)", "distance_to_the_next_conduction_band_of_its_spin_eV": 3.13, "hole_mass_mₑ": 8.0, "hole_masses_by_direction_mₑ": {"along c": 5.1, "along b": 11, "along a": 12}, "hole_density_of_states_mass_mₑ": 10, "effective_density_of_valence_states_at_300_K_per_cm3": 8.1e+20, "valence_top_at": "zone-boundary point k = (0, 0, 1)", "distance_to_the_next_valence_band_of_its_spin_eV": 0.63}, "ground_state": {"method": "r²SCAN", "program": "dft", "energy_above_hull_meV_per_atom": 0, "magnetic_order": "antiferromagnetic"}, "notes_on_the_results": {"notes": ["Electrons, whose edge lies at the zone-boundary point k = (0.5, 0, 0.5): 8.87 mₑ along a, 29.5 along c and 61 along b, with a harmonic mean of 18.4. Their density-of-states mass, with all bands and valleys, is 11.2 mₑ. At the edge's own wavevector, the next band of its spin lies 3.29 eV higher. Among the states within 0.1 eV of the edge, that vertical distance falls to about 3.13 eV.", "The gap of these bands, 1.15 eV, is well under HSE06's, 4.57, but HSE06 can overstate the gaps of such compounds, so either may be the nearer.", "The remaining notes are on the crystal's structure and ground state.", "Without a U, the gap in r²SCAN of a compound with moments on an open d shell can be several times too narrow."], "on_the_method": {"known_error": "We have no test on magnets or on bands as narrow as its electrons' and holes', whose masses depend strongly on the functional, and whose real carriers often hop as small polarons."}}, "run_times": {"this_property": ["r²SCAN single point with band energies, 4 runs (18 atoms, 128 k-points, spin-polarised): from 49 s (bands at 320 k-points) to 2.9 min (bands at 304 k-points) on 16 vCPUs, summing to 7.5 min.", "BoltzTraP2, band interpolation and Boltzmann transport (18 atoms, 4 bands, 321 irreducible k-points): 3 s on 4 vCPUs (AMD EPYC).", "Together these used 2.0 vCPU-hours."]}}